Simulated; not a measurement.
{"series": "Ordered monolayers: R = 1H,1H,2H,2H-perfluorodecyl; bare α-Al₂O₃(1-102); 2.74 molecules per nm²", "what_changes": "the head", "about": "These values are gathered from the members' own records, and the series may have further members that aren't given here. A pair of members is compared in the methods that have both. The methods disagree on it if two put it in opposite orders, each by more than any stated margin, and it's otherwise too close to tell if one is within that margin. Signs are counted likewise. A percentage is null where the mean size is within the margin. Agreement between methods doesn't show that they're right.", "quantities": [{"quantity": "the energy of the equation, per molecule, in eV", "methods_and_checks": ["Plane-wave PAW DFT in VASP 6.6.1, at 0 K with no vibrations. rev-vdW-DF2 relaxed the structures, and r²SCAN+rVV10, optB88-vdW and BEEF-vdW are single points on those. These calculations missed our marks against measured monolayers, as their changes of work function are off by 69 to 87%, mostly too negative, and their energies are unchecked. A second, harder search of 55 random layers found a packing over 0.1 eV lower for 3 of them, by up to 0.3 eV (16%). It moved their changes of work function, which depend strongly on the packing, by about 0.14 eV (12%) on average, and by up to 1.6 eV."], "members": [{"member": "R–COOH → RCOO* + H*", "rev-vdW-DF2": -3.63, "r²SCAN+rVV10": -4.08, "optB88-vdW": -4.28, "BEEF-vdW": -3.37}, {"member": "R–NH₂ → RNH₂*", "rev-vdW-DF2": -2.42, "r²SCAN+rVV10": -2.7, "optB88-vdW": -2.97, "BEEF-vdW": -2.27}, {"member": "R–OH → RO* + H*", "rev-vdW-DF2": -2.38, "r²SCAN+rVV10": -2.66, "optB88-vdW": -2.96, "BEEF-vdW": -2.22}, {"member": "R–PO(OH)₂ → RPO₃H* + H*", "note": "Protons moved as it relaxed. In each cell the molecules have given 3 to the face, where by the equation they give 2. The values are of the relaxed structure.", "rev-vdW-DF2": -4.63, "r²SCAN+rVV10": -5.09, "optB88-vdW": -5.22, "BEEF-vdW": -4.35}, {"member": "R–SH → RS* + H*", "rev-vdW-DF2": -2.15, "r²SCAN+rVV10": -2.46, "optB88-vdW": -2.7, "BEEF-vdW": -1.94}, {"member": "R–SO₃H → RSO₃* + H*", "rev-vdW-DF2": -4.0, "r²SCAN+rVV10": -4.47, "optB88-vdW": -4.62, "BEEF-vdW": -3.75}], "agreement": {"margin": 0.1, "all methods": {"on_each_member's_sign": {"agree": 6, "disagree": 0}, "on_each_pair's_order": {"agree": 14, "disagree": 0, "too_close_to_tell": 1}}, "r²SCAN+rVV10 against rev-vdW-DF2": {"on_each_member's_sign": {"agree": 6, "disagree": 0}, "on_each_pair's_order": {"agree": 14, "disagree": 0, "too_close_to_tell": 1}, "mean_difference": -0.375, "mean_absolute_difference_as_percent_of_the_mean_size": 11.7, "mean_absolute_difference_in_changes_between_members_as_percent_of_their_mean_size": 8.8}, "optB88-vdW against rev-vdW-DF2": {"on_each_member's_sign": {"agree": 6, "disagree": 0}, "on_each_pair's_order": {"agree": 14, "disagree": 0, "too_close_to_tell": 1}, "mean_difference": -0.59, "mean_absolute_difference_as_percent_of_the_mean_size": 18.4, "mean_absolute_difference_in_changes_between_members_as_percent_of_their_mean_size": 3.9}, "BEEF-vdW against rev-vdW-DF2": {"on_each_member's_sign": {"agree": 6, "disagree": 0}, "on_each_pair's_order": {"agree": 14, "disagree": 0, "too_close_to_tell": 1}, "mean_difference": 0.218, "mean_absolute_difference_as_percent_of_the_mean_size": 6.8, "mean_absolute_difference_in_changes_between_members_as_percent_of_their_mean_size": 5.4}}}, {"quantity": "the change of work function, in eV", "methods_and_checks": ["Plane-wave PAW DFT in VASP 6.6.1, at 0 K with no vibrations. rev-vdW-DF2 relaxed the structures, and r²SCAN+rVV10, optB88-vdW and BEEF-vdW are single points on those. These calculations missed our marks against measured monolayers, as their changes of work function are off by 69 to 87%, mostly too negative, and their energies are unchecked. A second, harder search of 55 random layers found a packing over 0.1 eV lower for 3 of them, by up to 0.3 eV (16%). It moved their changes of work function, which depend strongly on the packing, by about 0.14 eV (12%) on average, and by up to 1.6 eV."], "members": [{"member": "R–COOH → RCOO* + H*", "rev-vdW-DF2": -0.34, "r²SCAN+rVV10": -0.32, "optB88-vdW": -0.34, "BEEF-vdW": -0.28}, {"member": "R–NH₂ → RNH₂*", "rev-vdW-DF2": -1.41, "r²SCAN+rVV10": -1.4, "optB88-vdW": -1.42, "BEEF-vdW": -1.39}, {"member": "R–OH → RO* + H*", "rev-vdW-DF2": 0.29, "r²SCAN+rVV10": 0.34, "optB88-vdW": 0.29, "BEEF-vdW": 0.36}, {"member": "R–PO(OH)₂ → RPO₃H* + H*", "note": "Protons moved as it relaxed. In each cell the molecules have given 3 to the face, where by the equation they give 2. The values are of the relaxed structure.", "rev-vdW-DF2": 0.78, "r²SCAN+rVV10": 0.86, "optB88-vdW": 0.79, "BEEF-vdW": 0.89}, {"member": "R–SH → RS* + H*", "rev-vdW-DF2": 0.53, "r²SCAN+rVV10": 0.6, "optB88-vdW": 0.54, "BEEF-vdW": 0.6}, {"member": "R–SO₃H → RSO₃* + H*", "rev-vdW-DF2": 0.19, "r²SCAN+rVV10": 0.25, "optB88-vdW": 0.19, "BEEF-vdW": 0.28}], "agreement": {"margin": 0.3, "all methods": {"on_each_member's_sign": {"agree": 3, "disagree": 0, "too_close_to_tell": 3}, "on_each_pair's_order": {"agree": 12, "disagree": 0, "too_close_to_tell": 3}}, "r²SCAN+rVV10 against rev-vdW-DF2": {"on_each_member's_sign": {"agree": 4, "disagree": 0, "too_close_to_tell": 2}, "on_each_pair's_order": {"agree": 12, "disagree": 0, "too_close_to_tell": 3}, "mean_difference": 0.0483, "mean_absolute_difference_as_percent_of_the_mean_size": 8.2, "mean_absolute_difference_in_changes_between_members_as_percent_of_their_mean_size": 3.7}, "optB88-vdW against rev-vdW-DF2": {"on_each_member's_sign": {"agree": 4, "disagree": 0, "too_close_to_tell": 2}, "on_each_pair's_order": {"agree": 12, "disagree": 0, "too_close_to_tell": 3}, "mean_difference": 0.00167, "mean_absolute_difference_as_percent_of_the_mean_size": 0.8, "mean_absolute_difference_in_changes_between_members_as_percent_of_their_mean_size": 1.0}, "BEEF-vdW against rev-vdW-DF2": {"on_each_member's_sign": {"agree": 3, "disagree": 0, "too_close_to_tell": 3}, "on_each_pair's_order": {"agree": 12, "disagree": 0, "too_close_to_tell": 3}, "mean_difference": 0.07, "mean_absolute_difference_as_percent_of_the_mean_size": 11.9, "mean_absolute_difference_in_changes_between_members_as_percent_of_their_mean_size": 4.0}}}]}